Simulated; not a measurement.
{"material": "P6₃/mmc Ti₂AlN(0001) on Fm-3m MgO(100)", "family": "metals on semiconductors and insulators", "design": {"substrate": "MgO", "film": "Ti2AlN", "fit": 1}, "method": "One abrupt interface between two stoichiometric slabs in vacuum, at 0 K, with the film strained to the substrate. Indices are on the axes of each space group's standard setting. Each crystal was relaxed beforehand in r²SCAN+rVV10 in VASP. The learned potential PET-MAD ranked its faces and endings, and with D3 chose the arrangement, and but for magnetic metals and some other magnets set the film's thinning and inner displacements and each slab's far face, which DFT holds as they are. r²SCAN+rVV10 in our DFT code (PAW, 480 eV, dipole correction) relaxed up to 6 Å on each side of the interface, and the same atoms of each slab alone, for up to three pairs of endings. The values are those of the pair with the highest work of separation less the cost of its two cuts, which is the potential's less what the bare slabs gain in DFT. Band edges are those of the unstrained bulk crystals in HSE06, plus any spin–orbit shift from r²SCAN in VASP, lined up by the atoms' potentials in each slab's middle, and followed to the interface along any field there.", "check_against_measurements": {"summary": "The barriers were compared with published measurements on 249 pairs, whatever face was measured and with a pair's two barriers related by its measured gap, and were 0.45 eV off for electrons and 0.53 for holes (root mean square), with the largest misses on wide gaps. Their differences between two substrates under one metal beat predicting none, though for electrons only narrowly without the gaps of over 5 eV, but those between two metals on one substrate didn't: they were 0.44 eV off against 0.38, though 70% of those measured at 0.2 eV or more had the right sign. The works were compared with those of 62 pairs, mostly from liquid drops on ceramics or glass and then raised by 28% (the median by which the solid metals' calculated surface energies exceed their liquids' measured surface tensions), and were 0.76 J/m² too high on average, most of all on nitrides, SiC and diamond, and their differences were worse than predicting none (1.04 against 0.54 J/m²). The dipole is unchecked. Where two metals' barriers were calculated to differ by 0.65 eV or more, the measured difference was typically a third of that, so a ranking of metals is the calculation's, and may not hold in real contacts. The 25 electron barriers that were calculated at 0.6 eV or less, with 1.5 eV or more for holes, were 0.5 eV too low on average. About a fifth of the library was added after this comparison: most of its magnets, ordered alloys and semimetals, every crystal of over 24 atoms, and those with Pr, Nd or a noble gas. Eleven electron barriers with those metals, seven of them Cr's, were then 0.77 eV off, or 0.43 without Cr on BN, which was 2.2 eV too low. Three more were stopped unfinished.", "properties": {"electron barrier": {"bar": "missed, with an error in a change of substrate of 0.63 eV, against a bar of 0.40 and 1.31 for predicting no change", "least_change_taken_as_resolved": "0.65 eV"}, "hole barrier": {"bar": "missed, with an error in a change of substrate of 0.80 eV, against a bar of 0.40 and 1.71 for predicting no change", "least_change_taken_as_resolved": "0.8 eV"}}, "failed": {"a barrier's change between two metals on one substrate": "an error of 0.44 eV, against a bar of 0.40 and 0.38 for predicting no change", "work of separation": "an error in a change of 1.04 J/m², against a bar of 0.45 and 0.54 for predicting no change"}}, "known_limit": "Against measurements of liquid metals on crystals with a gap, this method's works of separation did worse than predicting no change. They are those of ideal, clean faces, and can be many times the measured ones, above all on diamond, SiC and nitrides. Our DFT code often warns that a k-mesh, which is shifted off Γ, lacks the crystal's symmetry. For 107 bulk crystals with that warning, the HSE06 gaps were within 0.1 eV of VASP's. Its effect on the slabs is untested.", "warnings": ["Nothing tests how far the two crystals would react in time, or whether this interface could be grown. Other faces, endings or oxygen contents can give very different values."], "substrate": {"formula": "MgO", "space_group": "Fm-3m", "lattice_lengths_A": [4.185, 4.185, 4.185], "face": "(100)", "cells_in_the_ending": 1, "outer_planes_before_relaxing": "MgO, MgO at 2.1 Å", "on_the_relaxed_bare_face": "each element's outermost atom lies at a depth of 0.0 Å for O and 0.0 Å for Mg", "hse06_gap_eV": 6.69, "r2scan_rvv10_gap_without_spin_orbit_coupling_eV": 5.78, "spin_orbit_coupling_included": false, "bare_ionisation_energy_eV": 6.3, "bare_electron_affinity_eV": -0.39}, "film": {"formula": "Ti2AlN", "space_group": "P6_3/mmc", "lattice_lengths_A": [2.975, 2.975, 13.605], "face": "(0001)", "cells_in_the_ending": 1, "outer_planes_before_relaxing": "Ti, N at 1.2 Å, Ti at 2.3 Å", "on_the_relaxed_bare_face": "each element's outermost atom lies at a depth of 0.0 Å for Ti, 1.1 Å for N and 4.5 Å for Al", "note": "The lattice lengths are the unstrained crystal's, and the bare levels the strained film's.", "bare_work_function_eV": 4.87}, "fit": "8 cells of Ti₂AlN(0001) on 7 of MgO(100), with [11-20] along [011], in 61.3 Å² and 190 atoms; the film is strained by +0.5% and −0.5% in the plane and +0.1% along its normal", "values": {"electron_barrier_eV": 2.52, "hole_barrier_eV": 4.17, "work_of_separation_J_per_m2": 0.83, "shortest_distance_across_A": 2.42, "interface_dipole_eV": 2.75}, "standard_errors": {}, "definitions": {"electron_barrier_eV": "The substrate's conduction edge less the Fermi level.", "hole_barrier_eV": "The Fermi level less the substrate's valence edge.", "work_of_separation_J_per_m2": "The energy to part the interface into two relaxed slabs, with the film still strained.", "shortest_distance_across_A": "The shortest distance between an atom of the substrate and one of the film.", "interface_dipole_eV": "How far joining raises the film's levels against the substrate's, from where a common vacuum level puts them."}, "search": ["the learned potential PET-MAD, with D3's dispersion, relaxed 32 placings of 2 pairs of endings, and has a work of separation of 1.35 J/m² for this one", "MgO ends, before relaxing and in one cell of its face, in MgO, MgO at 2.1 Å", "Ti₂AlN ends, before relaxing and in one cell of its face, in Ti, N at 1.2 Å, Ti at 2.3 Å"], "other_endings": ["in the same DFT with Ti₂AlN ending in Al, Ti at 2.2 Å, which ranks 0.35 J/m² behind: electron barrier 2.65 eV, hole barrier 4.04 eV, dipole +1.78 eV and work of separation 0.46 J/m², with a bare work function of 4.05 eV for Ti₂AlN and Al–O nearest across (its joined cell's furthest atom, of O, moved 0.49 Å)"], "bonding": "shortest distance across 2.42 Å (Ti–O, the film's atom first); contacts within 1.17 times their covalent radii and 0.7 Å of both atoms' shortest: Ti–O 4.9 per nm² at 2.42–2.57 Å, Ti–Mg 19.6 per nm² at 2.83–3.16 Å", "structure": {"cell_A": [[2.959, 0.0, 0.0], [0.0, 20.713, 0.0], [0.0, 0.0, 44.8]], "symbols": "Mg O Mg O Mg O Mg O Mg O Mg O Mg O Mg O Mg O Mg O Mg O Mg O Mg O Mg O Mg O Mg O Mg O Mg O Mg O Mg O Mg O Mg O Mg O Mg O Mg O Mg O Mg O Mg O Mg O Mg O Mg O Mg O Mg O Mg O Mg O Mg O Mg O Mg O Mg O Mg O Mg O Mg O Mg O Mg O Mg O Mg O Mg O Mg O Mg O Mg O Mg O Mg O Mg O Mg O Mg O Mg O Mg O Mg O Mg O Mg O Mg O Mg O Mg O Al Ti N Ti Al Ti N Ti Al Ti N Ti Al Ti N Ti Al Ti N Ti Al Ti N Ti Al Ti N Ti Al Ti N Ti Al Ti N Ti Al Ti N Ti Al Ti N Ti Al Ti N Ti Al Ti N Ti Al Ti N Ti Al Ti N Ti Al Ti N Ti", "substrate_atoms": 126, "positions_from_the_learned_potential_A": [[2.96, 20.71, 7.04], [1.48, 1.48, 7.02], [1.48, 1.48, 9.12], [2.96, 20.71, 9.14], [2.96, 2.96, 11.22], [1.48, 1.48, 11.24], [1.48, 1.48, 13.32], [0.0, 2.96, 13.32], [0.0, 0.0, 15.41], [1.48, 1.48, 15.41], [1.48, 1.48, 17.5], [2.96, 0.0, 17.5], [0.0, 0.01, 19.61], [1.48, 1.49, 19.58], [1.48, 1.52, 21.7], [0.0, 0.05, 21.7], [0.0, 0.09, 23.83], [1.49, 1.61, 23.84], [2.96, 2.96, 7.04], [1.48, 4.44, 7.02], [1.48, 4.44, 9.12], [2.96, 2.96, 9.14], [2.96, 5.92, 11.22], [1.48, 4.44, 11.24], [1.48, 4.44, 13.32], [2.96, 5.92, 13.32], [0.0, 2.96, 15.41], [1.48, 4.44, 15.41], [1.48, 4.44, 17.5], [2.96, 2.96, 17.5], [0.0, 2.96, 19.59], [1.48, 4.45, 19.58], [1.48, 4.46, 21.66], [0.0, 2.98, 21.66], [0.0, 3.05, 23.8], [1.48, 4.51, 23.69], [2.96, 5.92, 7.04], [1.48, 7.4, 7.02], [1.48, 7.4, 9.12], [2.96, 5.92, 9.14], [2.96, 8.88, 11.22], [1.48, 7.4, 11.24], [1.48, 7.4, 13.32], [0.0, 8.88, 13.32], [2.96, 5.92, 15.41], [1.48, 7.4, 15.41], [1.48, 7.4, 17.5], [2.96, 5.92, 17.5], [0.0, 5.92, 19.58], [1.48, 7.4, 19.57], [1.48, 7.39, 21.66], [0.0, 5.95, 21.65], [0.0, 5.95, 23.79], [1.49, 7.39, 23.85], [2.96, 8.88, 7.04], [1.48, 10.36, 7.02], [1.48, 10.36, 9.12], [2.96, 8.88, 9.14], [2.96, 11.84, 11.22], [1.48, 10.36, 11.24], [1.48, 10.36, 13.32], [0.0, 11.84, 13.32], [0.0, 8.88, 15.41], [1.48, 10.36, 15.41], [1.48, 10.36, 17.5], [2.96, 8.88, 17.5], [0.0, 8.87, 19.59], [1.48, 10.35, 19.58], [1.48, 10.33, 21.67], [0.0, 8.85, 21.66], [0.0, 8.84, 23.79], [1.48, 10.29, 23.71], [2.96, 11.84, 7.04], [1.48, 13.32, 7.02], [1.48, 13.32, 9.12], [2.96, 11.84, 9.14], [2.96, 14.8, 11.22], [1.48, 13.32, 11.24], [1.48, 13.32, 13.32], [0.0, 14.8, 13.32], [0.0, 11.84, 15.41], [1.48, 13.32, 15.41], [1.48, 13.32, 17.5], [2.96, 11.84, 17.5], [0.0, 11.83, 19.6], [1.48, 13.31, 19.59], [1.48, 13.27, 21.7], [0.0, 11.81, 21.67], [0.01, 11.74, 23.82], [1.49, 13.18, 23.86], [2.96, 14.8, 7.04], [1.48, 16.27, 7.02], [1.48, 16.27, 9.12], [2.96, 14.79, 9.14], [2.96, 17.75, 11.22], [1.48, 16.27, 11.24], [1.48, 16.27, 13.32], [0.0, 17.75, 13.32], [0.0, 14.8, 15.41], [1.48, 16.27, 15.41], [1.48, 16.27, 17.5], [2.96, 14.8, 17.5], [0.0, 14.79, 19.61], [1.48, 16.26, 19.6], [1.48, 16.26, 21.73], [0.0, 14.74, 21.71], [0.0, 14.71, 23.82], [1.49, 16.23, 23.77], [2.96, 17.75, 7.04], [1.48, 19.23, 7.02], [1.48, 19.23, 9.12], [2.96, 17.75, 9.14], [2.96, 20.71, 11.22], [1.48, 19.23, 11.24], [1.48, 19.23, 13.32], [0.0, 20.71, 13.32], [0.0, 17.75, 15.41], [1.48, 19.23, 15.41], [1.48, 19.23, 17.5], [2.96, 17.75, 17.5], [0.0, 17.76, 19.62], [1.48, 19.24, 19.6], [1.48, 19.25, 21.72], [0.0, 17.75, 21.7], [0.0, 17.75, 23.85], [1.48, 19.28, 23.76], [1.5, 14.27, 37.78], [0.02, 15.13, 35.55], [1.5, 16.0, 34.38], [1.5, 14.27, 33.22], [0.01, 15.14, 31.01], [1.5, 14.26, 28.84], [1.5, 16.03, 27.79], [0.02, 15.25, 26.67], [0.03, 11.68, 37.78], [1.5, 12.54, 35.55], [0.02, 13.41, 34.38], [0.02, 11.68, 33.22], [1.49, 12.55, 31.01], [0.02, 11.72, 28.71], [0.01, 13.47, 27.64], [1.49, 12.8, 26.25], [1.5, 9.09, 37.78], [0.02, 9.96, 35.55], [1.5, 10.82, 34.38], [1.5, 9.09, 33.22], [0.01, 9.96, 31.01], [1.5, 9.09, 28.7], [1.5, 10.89, 27.52], [0.02, 10.06, 26.46], [0.03, 6.5, 37.78], [1.5, 7.37, 35.55], [0.02, 8.23, 34.38], [0.02, 6.5, 33.22], [1.49, 7.37, 31.01], [0.02, 6.51, 28.67], [0.02, 8.24, 27.54], [1.49, 7.4, 26.22], [1.5, 3.91, 37.78], [0.02, 4.78, 35.55], [1.5, 5.64, 34.38], [1.5, 3.92, 33.22], [0.01, 4.78, 31.01], [1.5, 3.88, 28.74], [1.5, 5.61, 27.52], [0.02, 4.69, 26.48], [0.03, 1.32, 37.78], [1.5, 2.19, 35.55], [0.02, 3.05, 34.38], [0.02, 1.33, 33.22], [1.49, 2.19, 31.01], [0.02, 1.34, 28.79], [0.01, 2.98, 27.6], [1.49, 2.02, 26.31], [1.5, 19.45, 37.78], [0.02, 20.31, 35.55], [1.5, 0.46, 34.38], [1.5, 19.45, 33.22], [0.01, 20.32, 31.01], [1.5, 19.45, 28.91], [1.5, 0.42, 27.71], [0.02, 20.21, 26.68], [0.03, 16.86, 37.78], [1.5, 17.72, 35.55], [0.02, 18.59, 34.38], [0.02, 16.86, 33.22], [1.49, 17.73, 31.01], [0.02, 16.86, 28.92], [0.01, 18.56, 27.84], [1.49, 17.73, 26.66]], "relaxed_positions_A": [[2.96, 20.71, 7.04], [1.48, 1.48, 7.02], [1.48, 1.48, 9.12], [2.96, 20.71, 9.14], [2.96, 2.96, 11.22], [1.48, 1.48, 11.24], [1.48, 1.48, 13.32], [0.0, 2.96, 13.32], [0.0, 0.0, 15.41], [1.48, 1.48, 15.41], [1.48, 1.48, 17.5], [2.96, 0.0, 17.5], [-0.0, 0.0, 19.61], [1.48, 1.5, 19.61], [1.48, 1.5, 21.71], [-0.0, 0.04, 21.7], [-0.0, 0.05, 23.81], [1.48, 1.57, 23.8], [2.96, 2.96, 7.04], [1.48, 4.44, 7.02], [1.48, 4.44, 9.12], [2.96, 2.96, 9.14], [2.96, 5.92, 11.22], [1.48, 4.44, 11.24], [1.48, 4.44, 13.32], [2.96, 5.92, 13.32], [0.0, 2.96, 15.41], [1.48, 4.44, 15.41], [1.48, 4.44, 17.5], [2.96, 2.96, 17.5], [0.0, 2.96, 19.6], [1.48, 4.45, 19.61], [1.48, 4.46, 21.71], [0.0, 3.02, 21.72], [0.0, 2.97, 23.82], [1.48, 4.51, 23.97], [2.96, 5.92, 7.04], [1.48, 7.4, 7.02], [1.48, 7.4, 9.12], [2.96, 5.92, 9.14], [2.96, 8.88, 11.22], [1.48, 7.4, 11.24], [1.48, 7.4, 13.32], [0.0, 8.88, 13.32], [2.96, 5.92, 15.41], [1.48, 7.4, 15.41], [1.48, 7.4, 17.5], [2.96, 5.92, 17.5], [0.0, 5.92, 19.6], [1.48, 7.4, 19.61], [1.48, 7.4, 21.69], [0.0, 5.92, 21.72], [0.0, 5.99, 23.82], [1.48, 7.4, 23.8], [2.96, 8.88, 7.04], [1.48, 10.36, 7.02], [1.48, 10.36, 9.12], [2.96, 8.88, 9.14], [2.96, 11.84, 11.22], [1.48, 10.36, 11.24], [1.48, 10.36, 13.32], [0.0, 11.84, 13.32], [0.0, 8.88, 15.41], [1.48, 10.36, 15.41], [1.48, 10.36, 17.5], [2.96, 8.88, 17.5], [0.0, 8.88, 19.6], [1.48, 10.34, 19.61], [1.48, 10.34, 21.71], [0.0, 8.87, 21.71], [0.0, 8.82, 23.79], [1.48, 10.29, 23.92], [2.96, 11.84, 7.04], [1.48, 13.32, 7.02], [1.48, 13.32, 9.12], [2.96, 11.84, 9.14], [2.96, 14.8, 11.22], [1.48, 13.32, 11.24], [1.48, 13.32, 13.32], [0.0, 14.8, 13.32], [0.0, 11.84, 15.41], [1.48, 13.32, 15.41], [1.48, 13.32, 17.5], [2.96, 11.84, 17.5], [0.0, 11.83, 19.6], [1.48, 13.29, 19.61], [1.48, 13.29, 21.72], [0.0, 11.79, 21.72], [0.0, 11.81, 23.83], [1.48, 13.22, 23.83], [2.96, 14.8, 7.04], [1.48, 16.27, 7.02], [1.48, 16.27, 9.12], [2.96, 14.79, 9.14], [2.96, 17.75, 11.22], [1.48, 16.27, 11.24], [1.48, 16.27, 13.32], [0.0, 17.75, 13.32], [0.0, 14.8, 15.41], [1.48, 16.27, 15.41], [1.48, 16.27, 17.5], [2.96, 14.8, 17.5], [-0.0, 14.79, 19.61], [1.48, 16.26, 19.6], [1.48, 16.27, 21.71], [-0.0, 14.75, 21.7], [-0.0, 14.75, 23.8], [1.48, 16.25, 23.75], [2.96, 17.75, 7.04], [1.48, 19.23, 7.02], [1.48, 19.23, 9.12], [2.96, 17.75, 9.14], [2.96, 20.71, 11.22], [1.48, 19.23, 11.24], [1.48, 19.23, 13.32], [0.0, 20.71, 13.32], [0.0, 17.75, 15.41], [1.48, 19.23, 15.41], [1.48, 19.23, 17.5], [2.96, 17.75, 17.5], [-0.0, 17.75, 19.61], [1.48, 19.25, 19.6], [1.48, 19.23, 21.71], [-0.0, 17.75, 21.68], [0.0, 17.75, 23.82], [1.48, 19.26, 23.76], [1.5, 14.28, 37.77], [0.01, 15.15, 35.54], [1.49, 16.01, 34.37], [1.49, 14.29, 33.21], [0.01, 15.15, 31.0], [1.49, 14.27, 28.81], [1.49, 16.05, 27.75], [0.01, 15.26, 26.65], [0.02, 11.69, 37.77], [1.49, 12.56, 35.54], [0.01, 13.42, 34.37], [0.01, 11.7, 33.21], [1.49, 12.56, 31.0], [0.01, 11.71, 28.67], [0.01, 13.46, 27.6], [1.49, 12.79, 26.28], [1.5, 9.1, 37.77], [0.01, 9.97, 35.54], [1.49, 10.83, 34.37], [1.49, 9.11, 33.21], [0.01, 9.97, 31.0], [1.49, 9.1, 28.62], [1.49, 10.9, 27.46], [0.01, 10.09, 26.33], [0.02, 6.52, 37.77], [1.49, 7.38, 35.54], [0.01, 8.24, 34.37], [0.01, 6.52, 33.21], [1.49, 7.38, 31.0], [0.01, 6.49, 28.61], [0.01, 8.25, 27.47], [1.49, 7.4, 26.22], [1.5, 3.93, 37.77], [0.01, 4.79, 35.54], [1.49, 5.66, 34.37], [1.49, 3.93, 33.21], [0.01, 4.8, 31.0], [1.49, 3.91, 28.65], [1.49, 5.62, 27.4], [0.01, 4.68, 26.32], [0.02, 1.34, 37.77], [1.49, 2.2, 35.54], [0.01, 3.07, 34.37], [0.01, 1.34, 33.21], [1.49, 2.21, 31.0], [0.01, 1.36, 28.77], [0.01, 3.0, 27.54], [1.49, 2.0, 26.33], [1.5, 19.46, 37.77], [0.01, 20.33, 35.54], [1.49, 0.48, 34.37], [1.49, 19.46, 33.21], [0.01, 20.33, 31.0], [1.49, 19.46, 28.9], [1.49, 0.43, 27.69], [0.01, 20.21, 26.66], [0.02, 16.87, 37.77], [1.49, 17.74, 35.54], [0.01, 18.6, 34.37], [0.01, 16.88, 33.21], [1.49, 17.74, 31.0], [0.01, 16.88, 28.89], [0.01, 18.57, 27.8], [1.49, 17.76, 26.6]], "largest_force_eV_per_A": 0.067}, "run_times": ["structure search with the learned potential PET-MAD and D3 (190 atoms): 237 s on 16 vCPUs (AMD EPYC).", "r²SCAN+rVV10 potentials and edges of a bulk crystal in our DFT code (2 atoms): 6 s on 16 vCPUs (Intel Xeon).", "HSE06 band edges of a bulk crystal in our DFT code (2 atoms): 4 s on 16 vCPUs (AMD EPYC).", "r²SCAN+rVV10 relaxation of a slab in our DFT code (190 atoms): 2,698 s on 16 vCPUs (AMD EPYC).", "r²SCAN+rVV10 single point of a slab in our DFT code, 5 runs (64 to 190 atoms): 21 to 985 s each on 16 vCPUs (AMD EPYC, Intel Xeon).", "r²SCAN+rVV10 relaxation of a slab in our DFT code, 4 runs (64 to 190 atoms): 69 to 1,905 s each on 16 vCPUs (AMD EPYC)."]}